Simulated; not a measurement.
{"formula": "La4IrS3", "space_group": "I4/mmm", "property": "orbital make-up of the electronic states", "method": {"name": "r²SCAN+rVV10, with Löwdin's projections of the states", "program": "our DFT code", "known_error": "In our tests on 61 crystals, our DFT code and VASP agreed within 0.05 eV on a centre and 1 point on a share nine times in ten, but another choice of orbitals often changes a share by 10 to 60% of itself, and typically moves a centre by 0.1 eV, or by 0.3 for an early metal's d and 0.7 for a metal's p."}, "notes": ["Our DFT code projects the states on free atoms' orbitals, made orthogonal by Löwdin's method, and our own script averages over energy, so counts and shares are approximate.", "A shell's centre is the mean energy of the middle 80% of its filled states, over all its element's atoms, and its marks are the means around their 10% and 90% points. Its count includes its share of the bonds, so a formally empty shell has one too.", "Energies are from the Fermi level, and states are counted down to −12 eV, or −17 for La 5d and S 3p. A shell may have gaps between its marks, so its centre is a mean and needn't be a level. Weight in a distant band can pull a mark far out, and the centre too.", "Densities of states are of both spins, and are converged to about 5%, except beside narrow peaks and in dips. Those at the Fermi level are averaged over about 0.1 eV, so beside a steep edge they take in its tail.", "The rest of the states lies in shells that aren't named, such as most elements' outer s, or in no orbital, as between the atoms. Most metals' empty p shells aren't projected on, so their neighbours' counts and shares take in part of that weight.", "The d shell of La is wide enough to take in part of the neighbours' states, so its weight in the filled states and at the Fermi level can be too high.", "The f shell of La is empty in the free atom, so its count is mixed in from other states, and its weight in the filled states and at the Fermi level depends much on the projection.", "These states are calculated without spin–orbit coupling, which would split Ir 5d."], "structure": {"cell": {"a": 5.967, "c": 11.682}, "sites": [["La", "4c", 0, 0.5, 0], ["La", "4e", 0, 0, 0.2385], ["Ir", "2a", 0, 0, 0], ["S", "2b", 0, 0, 0.5], ["S", "4d", 0, 0.5, 0.25]], "relaxed_in": "r²SCAN+rVV10", "starting_structure": "a guess, made by putting other elements into another crystal's structure, and relaxing or resizing it with learned potentials"}, "values": {"filled_shells": {"La 5d": {"electrons_per_atom": 2.0, "centre_eV": -3.07, "lower_mark_eV": null, "upper_mark_eV": -0.1}, "La 4f": {"electrons_per_atom": 0.2, "centre_eV": -2.53, "lower_mark_eV": -4.4, "upper_mark_eV": -0.1}, "Ir 5d": {"electrons_per_atom": 7.9, "centre_eV": -2.68, "lower_mark_eV": -3.3, "upper_mark_eV": -2.0}, "S 3p": {"electrons_per_atom": 4.5, "centre_eV": -4.33, "lower_mark_eV": -5.1, "upper_mark_eV": -3.4}}, "states_at_the_fermi_level_per_eV_per_atom": 1.04, "mean_states_per_eV_per_atom_in_ranges_from_the_fermi_level": {"−1.5 to 0 eV": 0.25, "−0.3 to 0 eV": 1.02, "0 to 0.3 eV": 0.96, "0 to 1.5 eV": 0.67}, "shares_at_the_fermi_level_percent": {"La 5d": 71, "La 4f": 7, "Ir 5d": 7, "S 3p": 3, "the rest": 12}, "states_at_the_fermi_level_per_eV_per_atom_of_its_element": {"La 5d": 1.49, "La 4f": 0.15, "Ir 5d": 0.55, "S 3p": 0.079}}, "ground_state": {"method": "r²SCAN+rVV10", "program": "our DFT code", "energy_above_hull_meV_per_atom": 42, "magnetic_order": "none"}, "notes_on_the_results": {"notes": ["Part of La 5d lies far down, among the s bands, which pull its lower mark down to −7.8 eV, so that isn't given as a value.", "Within 1.5 eV of the Fermi level the density of states, per eV and atom and averaged over about 0.1 eV, is highest (1.20) at the upper end of that range. Unaveraged, it is under 0.002, as in a gap or a very light band, from about −1.67 to −0.77 eV."]}, "run_times": {"this_property": ["Our DFT code, r²SCAN+rVV10 single point with density of states (8 atoms, 7×7×7 k-mesh, 13×13×13 k-mesh for the density of states): 18 s on 16 vCPUs (AMD EPYC)."]}}